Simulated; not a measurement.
{"reaction": "SiHCl3 + F → SiCl3 + HF", "what": "Abstraction in the gas: F takes H from Si.", "about": "One reaction of two uncharged molecules in the gas. The first is a precursor for atomic layer or chemical vapour deposition, a fragment of one or the product of its earlier exchanges, and the other a co-reactant, etchant, by-product or radical that it may meet. Such reactions run where doses overlap, and are only analogues of those on a surface. The reaction was listed by rule, so the same pair may react faster in another way, and its molecules may never have been made. Each is taken as a monomer, though some, such as BH3 and many of Al's, dimerise. Formulas show which atoms are joined, and no multiple bonds.", "method": {"program": "PySCF 2.15.1, in Gaussian basis sets with density fitting. Elements beyond Kr have scalar-relativistic core potentials, and lighter ones no relativity.", "search": "The learned potential OrbMol-v2 searched each molecule's shapes, conformers and spins. It sought the path from random guesses with the bonds half made, and by drawing the free molecules together, and followed each saddle down on both sides. Isomers of one complex are taken to interconvert freely.", "structures": "The lowest few forms of each molecule and the lowest path's saddles were relaxed in ωB97X-D3(BJ), in def2-TZVP with def2-SVP on C and H. So were that path's intermediates, and the reactants' complex and the deepest one where the potential binds them by over 34 kJ/mol, in one whole spin. That functional also gave the harmonic vibrations (by finite differences), the dipoles, the Mayer bond orders and the Hirshfeld charges, whose free atoms are spherical, spin-restricted Hartree–Fock ones.", "energies": "Single points on those structures in def2-TZVPD, with no counterpoise correction. ωB97M-V is the main method, and each molecule has the spin that is lowest in it. Open shells are unrestricted, and so is a singlet saddle, pair's complex or molecule with a partly filled d shell, where ωB97X-D3(BJ) finds that lower. Those states were tested for stability only in that functional, from which the others start. The d⁰ molecules of Cr, Ru and Os were tested too, unless a doubt says otherwise, but are taken as open shells only where all four functionals prefer that by 8 kJ/mol or more, since exact exchange favours it. Other singlet molecules are restricted and untested. r²SCAN has no exact exchange, and usually puts barriers too low. Spin–orbit coupling is left out, but for the levels of free O, OH and halogen atoms, which are from separate first-order PBE0 runs in our DFT code.", "CCSD(T)": "On restricted Hartree–Fock orbitals with a frozen core, in def2-TZVPP, plus MP2's change on going to def2-QZVPP. It isn't extrapolated to a complete basis. Transition metals' outer s and p shells, and the d shells of Ga to Br and In to I, are correlated in these valence bases with no counterpoise correction, which overbinds their saddles and complexes (by up to 26 kJ/mol, or 39%, in a few tests in MP2).", "thermal_terms": "Ideal gases at 1 bar, of rigid rotors with unscaled harmonic vibrations, each in one conformer. The entropy of modes under about 100 cm⁻¹ is damped by Grimme's formula. All the methods share these terms."}, "known_errors": ["Against measurements on small molecules, ωB97M-V missed three of our five marks. Its reaction enthalpies are off by 7 kJ/mol on average (8%) in 27 cases with no transition metal, which passed, and by 20 (24%) in 14 with one, which missed. Its 16 rates of abstraction are off threefold on average, which passed. Its 12 other rates are off twentyfold, and their changes between like cases by 106%, which missed. The worst are its only two of transition metals: Ti(NMe2)4 with NH3 is ten million times too slow, for no known reason, and Fe(CO)4 with H2, which changes spin, 20,000 times too fast. Its 20 activation energies are off by 7 kJ/mol (42%), which missed. In that order CCSD(T), which lacks that Ti case, is off by 6%, 16%, elevenfold, eightfold and 21%. Four more cases have no calculated rate. Nearly all the rates are of silanes and germanes, and none is of Mo, W, Ru, Rh or Ir, nor of an exchange between centres, a silylation, an addition to an oxo or a transfer of O.", "In 47 random cases with a rate, most of them small, a separate search from other random starts gave one over ten times higher in 1 (2%), by 300,000 times, and over ten times lower in 2.", "DFT refines only the potential's lowest saddle for a stage, unless that fails. "], "molecules": {"SiHCl3": {"spin": "singlet", "reacting_bonds": ["Si–H 1.47 Å, order 0.94"], "charges_e": ["Si +0.35"], "dipole_D": 0.83, "symmetry_number": 3}, "F": {"spin": "doublet", "dipole_D": 0.0, "symmetry_number": 1}, "SiCl3": {"spin": "doublet", "dipole_D": 0.59, "symmetry_number": 3}, "HF": {"spin": "singlet", "reacting_bonds": ["F–H 0.93 Å, order 0.97"], "charges_e": ["F -0.22"], "dipole_D": 1.9, "symmetry_number": 1}}, "reaction_enthalpy_at_298_K_kJ_mol": {"ωB97M-V": -172.3, "PW6B95-D3(BJ)": -182.4, "PBE0-D3(BJ)": -184.0, "r²SCAN-D4": -190.4, "CCSD(T)": -177.4, "range": "18.1 kJ/mol, 10% of their mean size", "signs": "agree"}, "of_which_zero_point_kJ_mol": 0.1, "reaction_entropy_at_298_K_J_mol_K": 20.7, "ωB97M-V_reaction_free_energy_at_1_bar_kJ_mol": {"100 °C": -180.0, "200 °C": -182.1, "300 °C": -184.0, "400 °C": -185.9}, "paths": [{"whole_spin": "doublet", "tries": 240, "path": "The lowest found, which DFT didn't confirm whole, so it has no rate. A lower one may exist.", "stages": [{"no_saddle_in_DFT": "The potential has one between the reactants' complex and the products' complex. DFT converged no saddle from it.", "electronic_energy_of_the_potentials_saddle_over_the_free_reactants_kJ_mol": {"ωB97M-V": -2.4, "PW6B95-D3(BJ)": -4.5, "PBE0-D3(BJ)": -3.8, "r²SCAN-D4": -7.7, "range": "5.3 kJ/mol, of values near zero", "signs": "agree"}}]}], "run_times": ["search over shapes, conformers and spins, with the learned potential OrbMol-v2, 3 runs (2 to 5 atoms): 12 to 15 s each on 4 vCPUs (AMD EPYC).", "ωB97X-D3(BJ) relaxations and vibrations, and single points in four functionals, in PySCF (5 atoms): 83 s on 8 vCPUs (Intel Xeon).", "ωB97X-D3(BJ) relaxations and vibrations, and single points in four functionals, in PySCF, 3 runs (1 to 4 atoms): 7 to 217 s each on 4 vCPUs (AMD EPYC, Intel Xeon).", "search for a reaction's path, with the learned potential OrbMol-v2, 2 runs (6 atoms): 98 to 151 s each on 16 vCPUs (AMD EPYC).", "ωB97X-D3(BJ) saddle search and vibrations, and single points in four functionals, in PySCF (6 atoms): 722 s on 8 vCPUs (AMD EPYC).", "CCSD(T) in a triple-zeta basis, and MP2 in that and a quadruple-zeta one, in PySCF, 3 runs (1 to 5 atoms): 4 to 143 s each on 4 vCPUs (AMD EPYC, Intel Xeon).", "CCSD(T) in a triple-zeta basis, and MP2 in that and a quadruple-zeta one, in PySCF (4 atoms): 302 s on 8 vCPUs (AMD EPYC)."]}